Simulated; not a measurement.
{"material": "Pm-3m ThRh₃(110) on I4/mmm Bi₂O₂Te(103)", "family": "metals on semiconductors and insulators", "design": {"substrate": "Bi2O2Te", "film": "ThRh3", "fit": 1}, "method": "One abrupt interface between two stoichiometric slabs in vacuum, at 0 K, with the film strained to the substrate. Indices are on the axes of each space group's standard setting. Each crystal was relaxed beforehand in r²SCAN+rVV10 in VASP. The learned potential PET-MAD ranked its faces and endings, and with D3 chose the arrangement, and but for magnetic metals and some other magnets set the film's thinning and inner displacements and each slab's far face, which DFT holds as they are. r²SCAN+rVV10 in our DFT code (PAW, 480 eV, dipole correction) relaxed up to 6 Å on each side of the interface, and the same atoms of each slab alone, for up to three pairs of endings. The values are those of the pair with the highest work of separation less the cost of its two cuts, which is the potential's less what the bare slabs gain in DFT. Band edges are those of the unstrained bulk crystals in HSE06, plus any spin–orbit shift, lined up by the atoms' potentials in each slab's middle, and followed to the interface along any field there. The spin–orbit shifts of Bi₂O₂Te are HSE06's own, on that build. They're how far the whole zone's edges move, against the mean potential, when the coupling is turned on.", "check_against_measurements": {"summary": "The barriers were compared with published measurements on 249 pairs, whatever face was measured and with a pair's two barriers related by its measured gap, and were 0.45 eV off for electrons and 0.53 for holes (root mean square), with the largest misses on wide gaps. Their differences between two substrates under one metal beat predicting none, though for electrons only narrowly without the gaps of over 5 eV, but those between two metals on one substrate didn't: they were 0.44 eV off against 0.38, though 70% of those measured at 0.2 eV or more had the right sign. The works were compared with those of 62 pairs, mostly from liquid drops on ceramics or glass and then raised by 28% (the median by which the solid metals' calculated surface energies exceed their liquids' measured surface tensions), and were 0.76 J/m² too high on average, most of all on nitrides, SiC and diamond, and their differences were worse than predicting none (1.04 against 0.54 J/m²). The dipole is unchecked. Where two metals' barriers were calculated to differ by 0.65 eV or more, the measured difference was typically a third of that, so a ranking of metals is the calculation's, and may not hold in real contacts. The 25 electron barriers that were calculated at 0.6 eV or less, with 1.5 eV or more for holes, were 0.5 eV too low on average. About a fifth of the library was added after this comparison: most of its magnets, ordered alloys and semimetals, every crystal of over 24 atoms, and those with Pr, Nd or a noble gas. Eleven electron barriers with those metals, seven of them Cr's, were then 0.77 eV off, or 0.43 without Cr on BN, which was 2.2 eV too low. Three more were stopped unfinished.", "properties": {"electron barrier": {"bar": "missed, with an error in a change of substrate of 0.63 eV, against a bar of 0.40 and 1.31 for predicting no change", "least_change_taken_as_resolved": "0.65 eV"}, "hole barrier": {"bar": "missed, with an error in a change of substrate of 0.80 eV, against a bar of 0.40 and 1.71 for predicting no change", "least_change_taken_as_resolved": "0.8 eV"}}, "failed": {"a barrier's change between two metals on one substrate": "an error of 0.44 eV, against a bar of 0.40 and 0.38 for predicting no change", "work of separation": "an error in a change of 1.04 J/m², against a bar of 0.45 and 0.54 for predicting no change"}}, "known_limit": "Against measurements of liquid metals on crystals with a gap, this method's works of separation did worse than predicting no change. They are those of ideal, clean faces, and can be many times the measured ones, above all on diamond, SiC and nitrides. Our DFT code often warns that a k-mesh, which is shifted off Γ, lacks the crystal's symmetry. For 107 bulk crystals with that warning, the HSE06 gaps were within 0.1 eV of VASP's. Its effect on the slabs is untested.", "warnings": ["Nothing tests how far the two crystals would react in time, or whether this interface could be grown. Other faces, endings or oxygen contents can give very different values."], "caution": "Some of these results are doubtful; see the notes after them.", "substrate": {"formula": "Bi2O2Te", "space_group": "I4/mmm", "lattice_lengths_A": [3.98, 3.98, 12.696], "face": "(103)", "cells_in_the_ending": 1, "outer_planes_before_relaxing": "O, Bi₂Te at 0.7 Å, O at 1.4 Å, O at 2.9 Å", "on_the_relaxed_bare_face": "each element's outermost atom lies at a depth of 0.0 Å for O, 0.6 Å for Bi and 0.7 Å for Te", "hse06_gap_eV": 0.1, "r2scan_rvv10_gap_without_spin_orbit_coupling_eV": 0.18, "spin_orbit_coupling_included": true, "bare_ionisation_energy_eV": 4.73, "bare_electron_affinity_eV": 4.63}, "film": {"formula": "ThRh3", "space_group": "Pm-3m", "lattice_lengths_A": [4.095, 4.095, 4.095], "face": "(110)", "cells_in_the_ending": 1, "outer_planes_before_relaxing": "Rh, ThRh at 1.4 Å, Rh₂ at 2.9 Å (the cut goes through a plane of Rh₂, and leaves it partly filled, with Rh)", "on_the_relaxed_bare_face": "each element's outermost atom lies at a depth of 0.0 Å for Rh and 0.9 Å for Th", "note": "The lattice lengths are the unstrained crystal's, and the bare levels the strained film's.", "bare_work_function_eV": 3.86}, "fit": "3 cells of ThRh₃(110) on 2 of Bi₂O₂Te(103), with [001] along [010], in 69.4 Å² and 128 atoms; the film is strained by +0.3% and −2.8% in the plane and +1.4% along its normal", "values": {"electron_barrier_eV": null, "hole_barrier_eV": null, "work_of_separation_J_per_m2": 2.41, "shortest_distance_across_A": 2.3, "interface_dipole_eV": null}, "standard_errors": {"work_of_separation_J_per_m2": 0.02, "electron_barrier_eV": null, "hole_barrier_eV": null, "interface_dipole_eV": null, "shortest_distance_across_A": 0.11}, "definitions": {"electron_barrier_eV": "The substrate's conduction edge less the Fermi level.", "hole_barrier_eV": "The Fermi level less the substrate's valence edge.", "work_of_separation_J_per_m2": "The energy to part the interface into two relaxed slabs, with the film still strained.", "shortest_distance_across_A": "The shortest distance between an atom of the substrate and one of the film.", "interface_dipole_eV": "How far joining raises the film's levels against the substrate's, from where a common vacuum level puts them.", "standard_errors": "Rough allowances for tied endings, a field in a slab, charge in r²SCAN's bands or a semimetal's gap on the k-mesh. They aren't statistical, and leave out the method's own error."}, "search": ["the learned potential PET-MAD, with D3's dispersion, relaxed 32 placings of 3 pairs of endings, and has a work of separation of 2.57 J/m² for this one", "Bi₂O₂Te ends, before relaxing and in one cell of its face, in O, Bi₂Te at 0.7 Å, O at 1.4 Å, O at 2.9 Å", "ThRh₃ ends, before relaxing and in one cell of its face, in Rh, ThRh at 1.4 Å, Rh₂ at 2.9 Å (the cut goes through a plane of Rh₂, and leaves it partly filled, with Rh)"], "other_endings": null, "bonding": "shortest distance across 2.30 Å (Rh–O, the film's atom first); contacts within 1.17 times their covalent radii and 0.7 Å of both atoms' shortest: Rh–O 1.4 per nm² at 2.30 Å, Th–O 4.3 per nm² at 2.34–2.37 Å, Rh–Te 7.2 per nm² at 2.59–2.99 Å, Rh–Bi 8.7 per nm² at 2.71–3.00 Å", "structure": {"cell_A": [[3.98, 0.0, 0.0], [0.0, 17.428, 0.0], [0.0, 0.0, 48.0]], "symbols": "O Bi Te Bi O O Bi Te Bi O O Bi Te Bi O O Bi Te Bi O O Bi Te Bi O O Bi Te Bi O O Bi Te Bi O O Bi Te Bi O O Bi Te Bi O O Bi Te Bi O O Bi Te Bi O O Bi Te Bi O O Bi Te Bi O O Bi Te Bi O O Bi Te Bi O O Bi Te Bi O Rh Th Rh Rh Rh Th Rh Rh Rh Th Rh Rh Rh Th Rh Rh Rh Th Rh Rh Rh Th Rh Rh Rh Th Rh Rh Rh Th Rh Rh Rh Th Rh Rh Rh Th Rh Rh Rh Th Rh Rh Rh Th Rh Rh", "substrate_atoms": 80, "positions_from_the_learned_potential_A": [[1.98, 6.61, 7.05], [1.98, 4.42, 7.57], [3.97, 1.73, 7.68], [3.95, 7.45, 7.83], [3.97, 5.28, 8.36], [1.99, 4.04, 9.77], [1.99, 1.73, 10.22], [2.0, 7.67, 10.46], [3.98, 4.84, 10.71], [0.0, 2.67, 11.22], [1.99, 1.24, 12.64], [3.98, 7.7, 13.25], [1.99, 4.92, 13.36], [0.0, 2.14, 13.48], [1.99, 8.59, 14.09], [0.0, 7.23, 15.54], [3.98, 4.97, 16.15], [1.99, 2.19, 16.26], [1.99, 8.12, 16.38], [1.99, 5.87, 16.99], [0.0, 4.5, 18.44], [3.98, 2.24, 19.05], [0.0, 8.18, 19.16], [1.99, 5.4, 19.28], [1.99, 3.14, 19.89], [0.0, 1.78, 21.34], [1.99, 8.23, 21.94], [0.0, 5.45, 22.06], [1.99, 2.67, 22.18], [1.99, 0.41, 22.79], [1.99, 7.87, 24.27], [1.99, 5.58, 25.03], [0.01, 2.65, 25.02], [0.0, 8.68, 25.04], [3.98, 6.55, 25.67], [1.99, 4.95, 27.14], [1.99, 2.78, 27.67], [0.0, 17.34, 28.43], [0.0, 5.89, 28.42], [0.0, 3.58, 28.7], [3.97, 15.32, 7.05], [3.97, 13.13, 7.57], [1.98, 10.44, 7.68], [1.96, 16.16, 7.83], [1.98, 14.0, 8.36], [3.98, 12.75, 9.77], [0.0, 10.45, 10.22], [0.01, 16.38, 10.46], [1.99, 13.55, 10.71], [1.99, 11.38, 11.22], [0.0, 9.96, 12.64], [1.99, 16.41, 13.25], [0.0, 13.63, 13.36], [1.99, 10.85, 13.48], [0.0, 17.31, 14.09], [1.99, 15.94, 15.54], [1.99, 13.69, 16.15], [0.0, 10.91, 16.26], [0.0, 16.84, 16.38], [0.0, 14.58, 16.99], [1.99, 13.22, 18.44], [1.99, 10.96, 19.05], [1.99, 16.89, 19.16], [0.0, 14.11, 19.28], [0.0, 11.85, 19.89], [1.99, 10.49, 21.34], [3.98, 16.95, 21.94], [1.99, 14.17, 22.06], [0.0, 11.39, 22.18], [0.0, 9.13, 22.79], [0.0, 16.53, 24.2], [0.0, 14.15, 24.73], [1.99, 11.51, 24.96], [1.99, 17.39, 24.97], [2.0, 15.15, 25.49], [3.98, 13.88, 27.16], [3.98, 11.6, 27.81], [1.99, 9.08, 28.37], [1.99, 14.87, 27.75], [1.99, 13.86, 29.86], [1.99, 4.08, 40.95], [0.0, 5.87, 40.07], [3.98, 2.84, 39.78], [1.99, 7.11, 38.47], [1.99, 4.3, 38.34], [0.0, 2.77, 36.96], [3.98, 5.68, 37.0], [1.99, 4.23, 35.52], [1.99, 7.14, 35.52], [0.0, 5.67, 34.09], [3.98, 2.79, 33.99], [1.99, 7.2, 32.65], [1.99, 4.22, 32.52], [0.0, 2.9, 30.94], [3.98, 5.79, 31.27], [1.99, 7.0, 29.95], [1.99, 9.89, 40.95], [0.0, 11.67, 40.07], [3.98, 8.65, 39.78], [1.99, 12.92, 38.47], [1.99, 10.11, 38.34], [0.0, 8.58, 36.96], [3.98, 11.49, 37.0], [1.99, 10.04, 35.52], [1.99, 12.95, 35.52], [3.98, 11.5, 34.14], [3.98, 8.6, 34.03], [1.99, 12.96, 32.69], [1.99, 10.06, 32.6], [3.98, 8.78, 31.08], [3.98, 11.55, 31.33], [1.99, 11.55, 29.62], [1.99, 15.7, 40.95], [0.0, 0.06, 40.07], [3.98, 14.46, 39.78], [1.99, 1.3, 38.47], [1.99, 15.92, 38.34], [0.0, 14.39, 36.96], [3.98, 17.3, 37.0], [1.99, 15.85, 35.52], [1.99, 1.33, 35.52], [3.98, 17.32, 34.08], [3.98, 14.42, 34.02], [1.99, 1.38, 32.55], [1.99, 15.82, 32.62], [3.98, 14.36, 31.04], [3.98, 17.27, 31.26], [1.99, 0.84, 29.9]], "relaxed_positions_A": [[1.98, 6.61, 7.05], [1.98, 4.42, 7.57], [3.97, 1.73, 7.68], [3.95, 7.45, 7.83], [3.97, 5.28, 8.36], [1.99, 4.04, 9.77], [1.99, 1.73, 10.22], [2.0, 7.67, 10.46], [3.98, 4.84, 10.71], [0.0, 2.67, 11.22], [1.99, 1.24, 12.64], [3.98, 7.7, 13.25], [1.99, 4.92, 13.36], [0.0, 2.14, 13.48], [1.99, 8.59, 14.09], [0.0, 7.23, 15.54], [3.98, 4.97, 16.15], [1.99, 2.19, 16.26], [1.99, 8.12, 16.38], [1.99, 5.87, 16.99], [0.0, 4.5, 18.44], [3.98, 2.24, 19.05], [0.0, 8.18, 19.16], [1.99, 5.4, 19.28], [1.99, 3.14, 19.89], [0.0, 1.78, 21.34], [1.99, 8.23, 21.94], [0.0, 5.45, 22.06], [1.99, 2.67, 22.18], [1.99, 0.41, 22.79], [1.99, 7.86, 24.29], [1.99, 5.57, 25.09], [-0.0, 2.67, 24.98], [-0.0, 8.7, 25.04], [3.98, 6.55, 25.74], [1.99, 4.89, 27.2], [1.99, 2.69, 27.7], [-0.0, 17.31, 28.32], [-0.0, 5.82, 28.46], [-0.0, 3.47, 28.68], [3.97, 15.32, 7.05], [3.97, 13.13, 7.57], [1.98, 10.44, 7.68], [1.96, 16.16, 7.83], [1.98, 14.0, 8.36], [3.98, 12.75, 9.77], [0.0, 10.45, 10.22], [0.01, 16.38, 10.46], [1.99, 13.55, 10.71], [1.99, 11.38, 11.22], [0.0, 9.96, 12.64], [1.99, 16.41, 13.25], [0.0, 13.63, 13.36], [1.99, 10.85, 13.48], [0.0, 17.31, 14.09], [1.99, 15.94, 15.54], [1.99, 13.69, 16.15], [0.0, 10.91, 16.26], [0.0, 16.84, 16.38], [0.0, 14.58, 16.99], [1.99, 13.22, 18.44], [1.99, 10.96, 19.05], [1.99, 16.89, 19.16], [0.0, 14.11, 19.28], [0.0, 11.85, 19.89], [1.99, 10.49, 21.34], [3.98, 16.95, 21.94], [1.99, 14.17, 22.06], [0.0, 11.39, 22.18], [0.0, 9.13, 22.79], [-0.0, 16.53, 24.2], [-0.0, 14.17, 24.72], [1.99, 11.5, 24.91], [1.99, 17.41, 24.97], [1.99, 15.14, 25.48], [3.98, 13.83, 27.17], [3.98, 11.58, 27.82], [1.99, 9.09, 28.37], [1.99, 14.85, 27.74], [1.99, 13.88, 29.87], [1.99, 4.1, 40.99], [0.0, 5.88, 40.11], [3.98, 2.86, 39.82], [1.99, 7.12, 38.51], [1.99, 4.32, 38.38], [0.0, 2.79, 37.0], [3.98, 5.7, 37.04], [1.99, 4.25, 35.56], [1.99, 7.16, 35.56], [-0.0, 5.71, 34.1], [3.98, 2.83, 34.01], [1.99, 7.24, 32.62], [1.99, 4.26, 32.53], [-0.0, 2.89, 30.95], [3.98, 5.81, 31.25], [1.99, 6.99, 29.89], [1.99, 9.91, 40.99], [0.0, 11.69, 40.11], [3.98, 8.67, 39.82], [1.99, 12.93, 38.51], [1.99, 10.13, 38.38], [0.0, 8.6, 37.0], [3.98, 11.51, 37.04], [1.99, 10.06, 35.56], [1.99, 12.97, 35.56], [3.98, 11.55, 34.15], [3.98, 8.63, 34.06], [1.99, 13.0, 32.71], [1.99, 10.14, 32.63], [3.98, 8.81, 31.12], [3.98, 11.59, 31.31], [1.99, 11.59, 29.66], [1.99, 15.72, 40.99], [0.0, 0.07, 40.11], [3.98, 14.48, 39.82], [1.99, 1.31, 38.51], [1.99, 15.94, 38.38], [0.0, 14.41, 37.0], [3.98, 17.32, 37.04], [1.99, 15.87, 35.56], [1.99, 1.35, 35.56], [3.98, 17.36, 34.12], [3.98, 14.46, 34.05], [1.99, 1.44, 32.61], [1.99, 15.87, 32.65], [3.98, 14.43, 31.04], [3.98, 17.37, 31.32], [1.99, 0.72, 29.96]], "largest_force_eV_per_A": 0.043}, "notes_on_the_results": {"warnings": ["Spin–orbit coupling may close or invert Bi₂O₂Te's gap, so its edges may be out by a few tenths of an eV.", "The Fermi level has reached r²SCAN's own conduction band, whose carriers hold it back, so the barriers are less sure. The edges are read just behind the relaxed atoms.", "The joined cell has rearranged, moving an atom of O in Bi₂O₂Te by 2.0 Å and an atom of Rh in ThRh₃ by 1.4 Å, and another search could end elsewhere.", "The crystals have begun to react or mix, and the values include that. These atoms have lost at least half of their shortest bonds to their own crystal, and are bonded to the other: 1 Bi of Bi₂O₂Te (from O to Rh) and 1 O of Bi₂O₂Te (from Bi to Rh).", "The comparison with measurements had no search of the whole zone, and took every spin–orbit shift from r²SCAN, so it doesn't test how the edges of Bi₂O₂Te are found here.", "Another pair of endings ties with the first, in this ranking or in the potential's alone, so its values could have come first."], "why_null": "Values of electron_barrier_eV, hole_barrier_eV, interface_dipole_eV and other_endings that aren't known to be sound are left out."}, "run_times": ["structure search with the learned potential PET-MAD and D3 (128 atoms): 381 s on 16 vCPUs (AMD EPYC).", "r²SCAN+rVV10 potentials and edges of a bulk crystal in our DFT code (5 atoms): 5 s on 16 vCPUs (Intel Xeon).", "HSE06 band edges of a bulk crystal in our DFT code (5 atoms): 6 s on 16 vCPUs (AMD EPYC).", "r²SCAN+rVV10 relaxation of a slab in our DFT code, 7 runs (48 to 128 atoms): 40 to 640 s each on 16 vCPUs (AMD EPYC, Intel Xeon).", "r²SCAN+rVV10 single point of a slab in our DFT code, 7 runs (48 to 128 atoms): 35 to 1,181 s each on 16 vCPUs (AMD EPYC, Intel Xeon).", "HSE06 band edges of Bi₂O₂Te, at listed points and over the zone, in our DFT code (5 atoms): 12 s on 16 vCPUs (AMD EPYC).", "HSE06 band edges of Bi₂O₂Te over the zone, without and with spin–orbit coupling, each started from r²SCAN, in our DFT code (5 atoms): 234 s on 16 vCPUs (Intel Xeon)."]}